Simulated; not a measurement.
{"material": "Pnna SnWO₄(010) on Pnma LaGaO₃(110)", "family": "junctions of semiconductors and insulators", "design": {"substrate": "LaGaO3", "film": "SnWO4", "fit": 1}, "method": "One abrupt interface between two stoichiometric slabs in vacuum, at 0 K, with the film strained to the substrate. Indices are on the axes of each space group's standard setting. Each crystal was relaxed beforehand in r²SCAN+rVV10 in VASP. The learned potential PET-MAD ranked its faces and endings, and with D3 chose the arrangement, and but for magnetic metals and some other magnets set the film's thinning and inner displacements and each slab's far face, which DFT holds as they are. r²SCAN+rVV10 in our DFT code (PAW, 480 eV, dipole correction) relaxed up to 6 Å on each side of the interface, and the same atoms of each slab alone, for up to three pairs of endings. The values are those of the pair with the highest work of separation less the cost of its two cuts, which is the potential's less what the bare slabs gain in DFT. Band edges are those of the unstrained bulk crystals in HSE06, plus any spin–orbit shift from r²SCAN in VASP, lined up by the atoms' potentials in each slab's middle, and followed to the interface along any field there.", "check_against_measurements": {"summary": "The valence offsets were compared with published measurements on 103 pairs, whatever face was measured, and the conduction offsets on 40, many of them derived from measured gaps. They were 0.91 and 0.93 eV off (root mean square). Half of the valence offsets were within 0.38 eV, but 19 missed by over 1 eV, and the worst by 3.9 eV. Sorted afterwards, those with a face that is said to be made neutral by a partly filled plane, or with a warning of a field, did no better than predicting no change, and those with a gap of over 6 eV were about 1.2 eV off. The work and the dipole are unchecked. About a fifth of the library was added after this comparison: most of its magnets, ordered alloys and semimetals, every crystal of over 24 atoms, and those with Pr, Nd or a noble gas.", "properties": {"valence offset": {"bar": "missed, with a mean error in a change of 0.92 eV, against a bar of 0.35 and 1.76 for predicting no change", "least_change_taken_as_resolved": "0.95 eV"}, "conduction offset": {"bar": "missed, with a mean error in a change of 0.70 eV, against a bar of 0.35 and 1.42 for predicting no change", "least_change_taken_as_resolved": "0.95 eV"}}}, "warnings": ["Nothing tests how far the two crystals would react in time, or whether this interface could be grown. Other faces, endings or oxygen contents can give very different values."], "caution": "Some of these results are doubtful; see the notes after them.", "substrate": {"formula": "LaGaO3", "space_group": "Pnma", "lattice_lengths_A": [5.491, 7.771, 5.51], "face": "(110)", "cells_in_the_ending": 1, "outer_planes_before_relaxing": "LaO₂, O at 0.4 Å, Ga₂ at 1.2 Å, LaO₃ at 2.2 Å (the cut goes through a plane of La₂O₅, and leaves it partly filled, with LaO₂)", "on_the_relaxed_bare_face": "each element's outermost atom lies at a depth of 0.0 Å for O, 0.3 Å for La and 1.5 Å for Ga", "hse06_gap_eV": 5.5, "r2scan_rvv10_gap_without_spin_orbit_coupling_eV": 4.46, "spin_orbit_coupling_included": true, "bare_ionisation_energy_eV": 6.97, "bare_electron_affinity_eV": 1.46}, "film": {"formula": "SnWO4", "space_group": "Pnna", "lattice_lengths_A": [5.564, 11.667, 4.98], "face": "(010)", "cells_in_the_ending": 1, "outer_planes_before_relaxing": "Sn, O₂ at 1.2 Å, O₂ at 2.4 Å, W₂ at 2.9 Å (the cut goes through a plane of Sn₂, and leaves it partly filled, with Sn)", "on_the_relaxed_bare_face": "each element's outermost atom lies at a depth of 0.0 Å for Sn, 0.9 Å for O and 2.6 Å for W", "note": "The lattice lengths are the unstrained crystal's, and the bare levels the strained film's.", "hse06_gap_eV": 1.78, "r2scan_rvv10_gap_without_spin_orbit_coupling_eV": 1.25, "spin_orbit_coupling_included": true, "bare_ionisation_energy_eV": 5.41, "bare_electron_affinity_eV": 3.64}, "fit": "2 cells of SnWO₄(010) on 1 of LaGaO₃(110), with [100] along [001], in 52.4 Å² and 186 atoms; the film is strained by −1.0% and −4.5% in the plane and +1.7% along its normal", "values": {"valence_offset_eV": 1.78, "conduction_offset_eV": -1.95, "work_of_separation_J_per_m2": 1.04, "shortest_distance_across_A": 2.25, "interface_dipole_eV": 0.22, "alignment": "straddling (type I), with the lower conduction edge in SnWO₄ and the higher valence edge in SnWO₄"}, "standard_errors": {}, "definitions": {"valence_offset_eV": "The film's valence edge less the substrate's.", "conduction_offset_eV": "The film's conduction edge less the substrate's.", "work_of_separation_J_per_m2": "The energy to part the interface into two relaxed slabs, with the film still strained.", "shortest_distance_across_A": "The shortest distance between an atom of the substrate and one of the film.", "interface_dipole_eV": "How far joining raises the film's levels against the substrate's, from where a common vacuum level puts them."}, "search": ["the learned potential PET-MAD, with D3's dispersion, relaxed 96 placings of 3 pairs of endings, and has a work of separation of 1.06 J/m² for this one", "LaGaO₃ ends, before relaxing and in one cell of its face, in LaO₂, O at 0.4 Å, Ga₂ at 1.2 Å, LaO₃ at 2.2 Å (the cut goes through a plane of La₂O₅, and leaves it partly filled, with LaO₂)", "SnWO₄ ends, before relaxing and in one cell of its face, in Sn, O₂ at 1.2 Å, O₂ at 2.4 Å, W₂ at 2.9 Å (the cut goes through a plane of Sn₂, and leaves it partly filled, with Sn)"], "other_endings": ["in the same DFT with LaGaO₃ ending in LaO₂, O at 0.3 Å, Ga₂ at 1.2 Å, LaO₃ at 2.2 Å (the cut goes through a plane of La₂O₅, and leaves it partly filled, with LaO₂), which ranks 0.05 J/m² behind: valence offset +1.88 eV, conduction offset −1.85 eV, dipole +0.26 eV and work of separation 0.95 J/m², with a bare ionisation energy of 7.04 eV for LaGaO₃ and Sn–O nearest across (its joined cell's furthest atom, of Sn, moved 0.62 Å)", "in the same DFT with LaGaO₃ ending in LaO, O₂ at 0.3 Å, Ga₂ at 1.4 Å, LaO₃ at 2.4 Å (the cut goes through a plane of LaO₃, and leaves it partly filled, with LaO), which ranks 0.15 J/m² behind: valence offset +1.88 eV, conduction offset −1.85 eV, dipole +0.22 eV and work of separation 0.92 J/m², with a bare ionisation energy of 7.07 eV for LaGaO₃ and Sn–O nearest across (its joined cell's furthest atom, of Sn, moved 0.57 Å)"], "bonding": "shortest distance across 2.25 Å (Sn–O, the film's atom first); contacts within 1.17 times their covalent radii and 0.7 Å of both atoms' shortest: Sn–O 5.7 per nm² at 2.25–2.34 Å, O–La 5.7 per nm² at 2.44–2.77 Å, Sn–Ga 1.9 per nm² at 2.87 Å", "structure": {"cell_A": [[5.51, 0.0, 0.0], [0.0, 9.515, 0.0], [0.0, 0.0, 60.48]], "symbols": "La O O O Ga Ga O La O O O O La O Ga Ga O La O O O O La O Ga Ga O La O O O O La O Ga Ga O La O O O O La O Ga Ga O La O O O O La O Ga Ga O La O O O O La O Ga Ga O La O O O O La O Ga Ga O La O O O O La O Ga Ga O O O La Sn O O O O W W O O O O Sn Sn O O O O W W O O O O Sn Sn O O O O W W O O O O Sn Sn O O O O W W O O O O Sn Sn O O O O W W O O O O Sn Sn O O O O W W O O O O Sn Sn O O O O W W O O O O Sn Sn O O O O W W O O O O Sn", "substrate_atoms": 90, "positions_from_the_learned_potential_A": [[0.13, 6.47, 8.3], [2.51, 6.51, 8.51], [5.4, 8.69, 7.93], [0.97, 4.21, 8.64], [2.57, 4.84, 9.46], [0.01, 0.02, 9.47], [4.36, 5.68, 10.18], [2.81, 7.85, 10.47], [1.17, 1.11, 10.39], [3.15, 3.28, 10.45], [0.39, 7.91, 10.5], [4.01, 0.46, 10.49], [0.05, 3.34, 10.55], [1.58, 5.5, 10.96], [0.0, 6.35, 11.67], [2.76, 1.63, 11.44], [4.0, 7.28, 12.46], [5.51, 0.01, 12.66], [1.5, 2.66, 12.65], [5.15, 4.75, 12.73], [2.41, 0.04, 12.7], [4.24, 2.1, 12.76], [2.75, 4.77, 12.87], [1.21, 7.06, 13.04], [2.76, 7.94, 13.84], [0.0, 3.18, 13.84], [4.28, 8.88, 14.67], [2.78, 1.53, 14.86], [1.23, 4.29, 14.91], [3.14, 6.33, 14.92], [0.38, 1.63, 15.0], [3.99, 3.66, 15.01], [0.03, 6.42, 15.06], [1.52, 8.58, 15.24], [0.0, 0.01, 16.08], [2.76, 4.77, 16.08], [3.99, 0.95, 16.92], [5.48, 3.11, 17.1], [1.52, 5.88, 17.16], [5.13, 7.91, 17.16], [2.37, 3.21, 17.24], [4.28, 5.24, 17.25], [2.73, 8.01, 17.3], [1.23, 0.65, 17.49], [2.76, 1.59, 18.32], [0.0, 6.35, 18.32], [4.28, 2.54, 19.16], [2.78, 4.69, 19.34], [1.23, 7.46, 19.4], [3.14, 9.49, 19.4], [0.38, 4.79, 19.48], [3.99, 6.82, 19.49], [0.03, 0.08, 19.54], [1.52, 2.24, 19.73], [0.0, 3.18, 20.57], [2.76, 7.94, 20.57], [3.99, 4.12, 21.4], [5.48, 6.28, 21.59], [1.52, 9.05, 21.64], [5.13, 1.56, 21.65], [2.37, 6.38, 21.73], [4.28, 8.41, 21.73], [2.73, 1.66, 21.79], [1.23, 3.82, 21.97], [2.76, 4.78, 22.81], [0.02, 0.0, 22.84], [4.31, 5.69, 23.56], [2.76, 7.93, 23.78], [1.33, 1.08, 23.83], [3.1, 3.16, 23.96], [0.36, 7.97, 24.01], [4.08, 0.57, 24.05], [5.51, 3.15, 23.94], [1.54, 5.49, 24.21], [5.48, 6.32, 25.04], [2.74, 1.52, 25.21], [3.9, 7.16, 25.71], [5.45, 9.36, 26.15], [1.43, 2.61, 26.1], [5.04, 4.62, 25.9], [2.33, 9.35, 26.09], [4.26, 2.03, 26.45], [2.67, 4.75, 26.15], [1.09, 6.98, 26.65], [2.83, 7.73, 27.15], [5.49, 3.24, 27.11], [4.31, 8.53, 28.08], [0.69, 4.29, 28.39], [3.19, 6.01, 28.18], [5.46, 6.53, 28.95], [4.78, 6.68, 52.55], [0.15, 0.33, 51.6], [3.0, 6.04, 51.63], [1.8, 8.16, 50.51], [4.64, 7.59, 50.57], [2.73, 6.75, 49.97], [0.03, 9.1, 49.92], [1.38, 0.97, 49.35], [4.12, 5.26, 49.35], [0.46, 8.34, 48.23], [3.24, 7.45, 48.27], [5.09, 6.78, 47.03], [2.34, 8.99, 47.02], [1.49, 7.46, 45.76], [4.23, 8.3, 45.77], [0.24, 5.49, 44.68], [2.98, 0.71, 44.64], [4.54, 9.09, 44.06], [1.78, 6.71, 44.05], [0.22, 7.84, 43.47], [2.99, 7.88, 43.44], [1.48, 5.92, 42.35], [4.25, 0.32, 42.35], [5.1, 6.61, 41.1], [2.34, 9.16, 41.08], [0.44, 0.33, 39.83], [3.19, 5.93, 39.83], [1.7, 7.92, 38.71], [4.44, 7.89, 38.75], [2.9, 6.67, 38.12], [0.14, 9.05, 38.13], [1.69, 0.75, 37.5], [4.46, 5.55, 37.54], [0.43, 8.31, 36.42], [3.2, 7.47, 36.42], [5.09, 6.78, 35.16], [2.34, 8.99, 35.15], [1.42, 7.52, 33.85], [4.2, 8.26, 33.81], [0.48, 5.36, 32.88], [3.25, 0.92, 32.81], [4.68, 9.02, 32.15], [1.86, 6.65, 32.24], [0.15, 7.66, 31.42], [2.83, 8.07, 31.5], [1.71, 5.76, 30.59], [4.31, 0.28, 30.54], [2.56, 9.16, 29.61], [4.78, 1.93, 52.55], [0.15, 5.08, 51.6], [3.0, 1.28, 51.63], [1.8, 3.4, 50.51], [4.64, 2.83, 50.57], [2.73, 1.99, 49.97], [0.03, 4.34, 49.92], [1.38, 5.73, 49.35], [4.12, 0.5, 49.35], [0.46, 3.58, 48.23], [3.24, 2.69, 48.27], [5.09, 2.02, 47.03], [2.34, 4.23, 47.02], [1.49, 2.7, 45.76], [4.23, 3.54, 45.77], [0.24, 0.74, 44.68], [2.98, 5.46, 44.64], [4.54, 4.34, 44.06], [1.78, 1.96, 44.05], [0.22, 3.08, 43.47], [2.99, 3.12, 43.44], [1.48, 1.16, 42.35], [4.25, 5.08, 42.35], [5.1, 1.85, 41.1], [2.34, 4.4, 41.08], [0.44, 5.09, 39.83], [3.19, 1.17, 39.83], [1.7, 3.16, 38.71], [4.44, 3.13, 38.75], [2.9, 1.91, 38.12], [0.14, 4.29, 38.13], [1.69, 5.51, 37.5], [4.46, 0.79, 37.54], [0.43, 3.55, 36.42], [3.2, 2.71, 36.42], [5.09, 2.02, 35.16], [2.34, 4.23, 35.15], [1.46, 2.67, 33.96], [4.22, 3.59, 33.97], [0.51, 0.53, 32.75], [3.24, 5.74, 32.9], [4.66, 4.28, 32.25], [1.9, 1.95, 32.24], [0.15, 2.93, 31.68], [2.87, 3.42, 31.71], [1.76, 1.31, 30.53], [4.4, 5.15, 30.66], [2.69, 4.21, 29.44]], "relaxed_positions_A": [[0.13, 6.47, 8.3], [2.51, 6.51, 8.51], [5.4, 8.69, 7.93], [0.97, 4.21, 8.64], [2.57, 4.84, 9.46], [0.01, 0.02, 9.47], [4.36, 5.68, 10.18], [2.81, 7.85, 10.47], [1.17, 1.11, 10.39], [3.15, 3.28, 10.45], [0.39, 7.91, 10.5], [4.01, 0.46, 10.49], [0.05, 3.34, 10.55], [1.58, 5.5, 10.96], [0.0, 6.35, 11.67], [2.76, 1.63, 11.44], [4.0, 7.28, 12.46], [5.51, 0.01, 12.66], [1.5, 2.66, 12.65], [5.15, 4.75, 12.73], [2.41, 0.04, 12.7], [4.24, 2.1, 12.76], [2.75, 4.77, 12.87], [1.21, 7.06, 13.04], [2.76, 7.94, 13.84], [0.0, 3.18, 13.84], [4.28, 8.88, 14.67], [2.78, 1.53, 14.86], [1.23, 4.29, 14.91], [3.14, 6.33, 14.92], [0.38, 1.63, 15.0], [3.99, 3.66, 15.01], [0.03, 6.42, 15.06], [1.52, 8.58, 15.24], [0.0, 0.01, 16.08], [2.76, 4.77, 16.08], [3.99, 0.95, 16.92], [5.48, 3.11, 17.1], [1.52, 5.88, 17.16], [5.13, 7.91, 17.16], [2.37, 3.21, 17.24], [4.28, 5.24, 17.25], [2.73, 8.01, 17.3], [1.23, 0.65, 17.49], [2.76, 1.59, 18.32], [0.0, 6.35, 18.32], [4.28, 2.54, 19.16], [2.78, 4.69, 19.34], [1.23, 7.46, 19.4], [3.14, 9.49, 19.4], [0.38, 4.79, 19.48], [3.99, 6.82, 19.49], [0.03, 0.08, 19.54], [1.52, 2.24, 19.73], [0.0, 3.18, 20.57], [2.76, 7.94, 20.57], [3.99, 4.12, 21.4], [5.48, 6.28, 21.59], [1.52, 9.05, 21.64], [5.13, 1.56, 21.65], [2.37, 6.38, 21.73], [4.28, 8.41, 21.73], [2.73, 1.66, 21.79], [1.23, 3.82, 21.97], [2.76, 4.77, 22.81], [0.01, -0.0, 22.83], [4.3, 5.69, 23.57], [2.76, 7.92, 23.78], [1.32, 1.08, 23.84], [3.1, 3.16, 23.96], [0.36, 7.96, 24.0], [4.07, 0.56, 24.05], [5.5, 3.15, 23.94], [1.53, 5.48, 24.21], [5.48, 6.31, 25.04], [2.74, 1.51, 25.2], [3.91, 7.17, 25.72], [5.44, 9.36, 26.14], [1.44, 2.62, 26.1], [5.05, 4.63, 25.92], [2.33, 9.34, 26.09], [4.27, 2.03, 26.43], [2.68, 4.75, 26.14], [1.09, 6.98, 26.65], [2.82, 7.73, 27.15], [5.5, 3.22, 27.12], [4.28, 8.54, 28.11], [0.69, 4.26, 28.41], [3.17, 6.0, 28.17], [5.45, 6.5, 28.92], [4.79, 6.7, 52.55], [0.16, 0.34, 51.61], [3.02, 6.05, 51.64], [1.81, 8.17, 50.51], [4.66, 7.61, 50.58], [2.75, 6.77, 49.97], [0.04, 9.11, 49.93], [1.39, 0.99, 49.36], [4.14, 5.27, 49.35], [0.48, 8.36, 48.23], [3.26, 7.47, 48.28], [5.11, 6.8, 47.04], [2.36, 9.0, 47.02], [1.5, 7.47, 45.77], [4.25, 8.32, 45.77], [0.26, 5.51, 44.69], [3.0, 0.72, 44.65], [4.55, 9.11, 44.07], [1.8, 6.73, 44.06], [0.24, 7.86, 43.48], [3.01, 7.89, 43.45], [1.5, 5.94, 42.36], [4.26, 0.34, 42.36], [5.12, 6.63, 41.11], [2.35, 9.17, 41.09], [0.46, 0.35, 39.84], [3.2, 5.94, 39.84], [1.72, 7.94, 38.72], [4.45, 7.91, 38.75], [2.91, 6.69, 38.12], [0.16, 9.07, 38.14], [1.7, 0.77, 37.51], [4.47, 5.56, 37.55], [0.45, 8.32, 36.43], [3.21, 7.48, 36.43], [5.11, 6.8, 35.17], [2.36, 9.0, 35.16], [1.42, 7.54, 33.85], [4.19, 8.27, 33.81], [0.46, 5.4, 32.88], [3.26, 0.94, 32.82], [4.68, 9.04, 32.16], [1.86, 6.67, 32.24], [0.14, 7.68, 31.42], [2.83, 8.09, 31.49], [1.7, 5.78, 30.59], [4.33, 0.32, 30.55], [2.6, 9.21, 29.6], [4.79, 1.94, 52.55], [0.16, 5.1, 51.61], [3.02, 1.29, 51.64], [1.81, 3.42, 50.51], [4.66, 2.85, 50.58], [2.75, 2.01, 49.97], [0.04, 4.36, 49.93], [1.39, 5.75, 49.36], [4.14, 0.52, 49.35], [0.48, 3.6, 48.23], [3.26, 2.71, 48.28], [5.11, 2.04, 47.04], [2.36, 4.24, 47.02], [1.5, 2.72, 45.77], [4.25, 3.56, 45.77], [0.26, 0.75, 44.69], [3.0, 5.48, 44.65], [4.55, 4.35, 44.07], [1.8, 1.97, 44.06], [0.24, 3.1, 43.48], [3.01, 3.14, 43.45], [1.5, 1.18, 42.36], [4.26, 5.09, 42.36], [5.12, 1.87, 41.11], [2.35, 4.42, 41.09], [0.46, 5.11, 39.84], [3.2, 1.19, 39.84], [1.72, 3.18, 38.72], [4.45, 3.15, 38.75], [2.91, 1.93, 38.12], [0.16, 4.31, 38.14], [1.7, 5.53, 37.51], [4.47, 0.8, 37.55], [0.45, 3.57, 36.43], [3.21, 2.73, 36.43], [5.11, 2.04, 35.17], [2.36, 4.24, 35.16], [1.46, 2.69, 33.97], [4.21, 3.6, 33.98], [0.51, 0.55, 32.77], [3.23, 5.77, 32.89], [4.65, 4.3, 32.26], [1.9, 1.96, 32.26], [0.15, 2.96, 31.69], [2.86, 3.44, 31.72], [1.77, 1.35, 30.53], [4.4, 5.14, 30.64], [2.67, 4.21, 29.47]], "largest_force_eV_per_A": 0.03}, "notes_on_the_results": {"warnings": ["LaGaO₃'s bare levels, and so the dipole, are those of its partly filled plane, and may be far from a real surface's. So may the line-up, where the crystals hardly bond.", "SnWO₄'s bare levels, and so the dipole, are those of its partly filled plane, and may be far from a real surface's. So may the line-up, where the crystals hardly bond."]}, "run_times": ["structure search with the learned potential PET-MAD and D3 (186 atoms): 914 s on 16 vCPUs (AMD EPYC).", "r²SCAN+rVV10 potentials and edges of a bulk crystal in our DFT code, 2 runs (20 to 24 atoms): 6 to 9 s each on 16 vCPUs (AMD EPYC).", "HSE06 band edges of a bulk crystal in our DFT code, 2 runs (20 to 24 atoms): 11 to 12 s each on 60 vCPUs (AMD EPYC).", "r²SCAN+rVV10 relaxation of a slab in our DFT code, 7 runs (90 to 186 atoms): 62 to 1,412 s each on 16 vCPUs (AMD EPYC, Intel Xeon).", "r²SCAN+rVV10 single point of a slab in our DFT code, 7 runs (90 to 186 atoms): 37 to 401 s each on 16 vCPUs (AMD EPYC, Intel Xeon)."]}